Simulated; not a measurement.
{"material": "R-3m Ba₃As₂O₈(0001) on R-3m Bi₂Te₃(0001)", "family": "junctions of semiconductors and insulators", "design": {"substrate": "Bi2Te3", "film": "Ba3As2O8", "fit": 1}, "method": "One abrupt interface between two stoichiometric slabs in vacuum, at 0 K, with the film strained to the substrate. Indices are on the axes of each space group's standard setting. Each crystal was relaxed beforehand in r²SCAN+rVV10 in VASP. The learned potential PET-MAD ranked its faces and endings, and with D3 chose the arrangement, and but for magnetic metals and some other magnets set the film's thinning and inner displacements and each slab's far face, which DFT holds as they are. r²SCAN+rVV10 in our DFT code (PAW, 480 eV, dipole correction) relaxed up to 6 Å on each side of the interface, and the same atoms of each slab alone, for up to three pairs of endings. The values are those of the pair with the highest work of separation less the cost of its two cuts, which is the potential's less what the bare slabs gain in DFT. Band edges are those of the unstrained bulk crystals in HSE06, plus any spin–orbit shift, lined up by the atoms' potentials in each slab's middle, and followed to the interface along any field there. The spin–orbit shifts of Bi₂Te₃ are HSE06's own, on that build. They're how far the whole zone's edges move, against the mean potential, when the coupling is turned on. The spin–orbit shifts of Ba₃As₂O₈ are from r²SCAN in VASP.", "check_against_measurements": {"summary": "The valence offsets were compared with published measurements on 103 pairs, whatever face was measured, and the conduction offsets on 40, many of them derived from measured gaps. They were 0.91 and 0.93 eV off (root mean square). Half of the valence offsets were within 0.38 eV, but 19 missed by over 1 eV, and the worst by 3.9 eV. Sorted afterwards, those with a face that is said to be made neutral by a partly filled plane, or with a warning of a field, did no better than predicting no change, and those with a gap of over 6 eV were about 1.2 eV off. The work and the dipole are unchecked. About a fifth of the library was added after this comparison: most of its magnets, ordered alloys and semimetals, every crystal of over 24 atoms, and those with Pr, Nd or a noble gas.", "properties": {"valence offset": {"bar": "missed, with a mean error in a change of 0.92 eV, against a bar of 0.35 and 1.76 for predicting no change", "least_change_taken_as_resolved": "0.95 eV"}, "conduction offset": {"bar": "missed, with a mean error in a change of 0.70 eV, against a bar of 0.35 and 1.42 for predicting no change", "least_change_taken_as_resolved": "0.95 eV"}}}, "known_limit": "Our DFT code often warns that a k-mesh, which is shifted off Γ, lacks the crystal's symmetry. For 107 bulk crystals with that warning, the HSE06 gaps were within 0.1 eV of VASP's. Its effect on the slabs is untested.", "warnings": ["Nothing tests how far the two crystals would react in time, or whether this interface could be grown. Other faces, endings or oxygen contents can give very different values."], "caution": "Some of these results are doubtful; see the notes after them.", "substrate": {"formula": "Bi2Te3", "space_group": "R-3m", "lattice_lengths_A": [4.393, 4.393, 31.582], "face": "(0001)", "cells_in_the_ending": 1, "outer_planes_before_relaxing": "Te, Bi at 1.7 Å", "on_the_relaxed_bare_face": "each element's outermost atom lies at a depth of 0.0 Å for Te and 1.7 Å for Bi", "hse06_gap_eV": 0.08, "r2scan_rvv10_gap_without_spin_orbit_coupling_eV": 0.72, "spin_orbit_coupling_included": true, "bare_ionisation_energy_eV": 5.3, "bare_electron_affinity_eV": 5.21}, "film": {"formula": "Ba3As2O8", "space_group": "R-3m", "lattice_lengths_A": [5.752, 5.752, 21.204], "face": "(0001)", "cells_in_the_ending": 1, "outer_planes_before_relaxing": "Ba, O₃ at 0.6 Å, As at 1.1 Å, BaO₂ at 2.7 Å", "on_the_relaxed_bare_face": "each element's outermost atom lies at a depth of 0.0 Å for Ba, 0.4 Å for O and 1.0 Å for As", "note": "The lattice lengths are the unstrained crystal's, and the bare levels the strained film's.", "hse06_gap_eV": 6.27, "r2scan_rvv10_gap_without_spin_orbit_coupling_eV": 5.1, "spin_orbit_coupling_included": true, "bare_ionisation_energy_eV": 5.78, "bare_electron_affinity_eV": -0.49}, "fit": "4 cells of Ba₃As₂O₈(0001) on 7 of Bi₂Te₃(0001), with [11-20] along [41-50], in 117.0 Å² and 261 atoms; the film is strained by +1.0% and +1.0% in the plane and −0.4% along its normal", "values": {"valence_offset_eV": -0.92, "conduction_offset_eV": 5.26, "work_of_separation_J_per_m2": 0.24, "shortest_distance_across_A": 3.53, "interface_dipole_eV": -0.44, "alignment": "straddling (type I), with the lower conduction edge in Bi₂Te₃ and the higher valence edge in Bi₂Te₃"}, "standard_errors": {}, "definitions": {"valence_offset_eV": "The film's valence edge less the substrate's.", "conduction_offset_eV": "The film's conduction edge less the substrate's.", "work_of_separation_J_per_m2": "The energy to part the interface into two relaxed slabs, with the film still strained.", "shortest_distance_across_A": "The shortest distance between an atom of the substrate and one of the film.", "interface_dipole_eV": "How far joining raises the film's levels against the substrate's, from where a common vacuum level puts them."}, "search": ["the learned potential PET-MAD, with D3's dispersion, relaxed 32 placings, and has a work of separation of 0.28 J/m² for this one", "Bi₂Te₃ ends, before relaxing and in one cell of its face, in Te, Bi at 1.7 Å", "Ba₃As₂O₈ ends, before relaxing and in one cell of its face, in Ba, O₃ at 0.6 Å, As at 1.1 Å, BaO₂ at 2.7 Å"], "other_endings": [], "bonding": "shortest distance across 3.53 Å (Ba–Te, the film's atom first); contacts within 1.17 times their covalent radii and 0.7 Å of both atoms' shortest: Ba–Te 5.1 per nm² at 3.53–4.09 Å", "structure": {"cell_A": [[-2.197, 11.414, 0.0], [-8.786, -7.609, 0.0], [0.0, 0.0, 64.0]], "symbols": "Te Bi Te Bi Te Te Bi Te Bi Te Te Bi Te Bi Te Te Bi Te Bi Te Te Bi Te Bi Te Te Bi Te Bi Te Te Bi Te Bi Te Te Bi Te Bi Te Te Bi Te Bi Te Te Bi Te Bi Te Te Bi Te Bi Te Te Bi Te Bi Te Te Bi Te Bi Te Te Bi Te Bi Te Te Bi Te Bi Te Te Bi Te Bi Te Te Bi Te Bi Te Te Bi Te Bi Te Te Bi Te Bi Te Te Bi Te Bi Te Te Bi Te Bi Te Ba O O O As O Ba O As O O O Ba Ba O O O As O Ba O As O O O Ba Ba O O O As O Ba O As O O O Ba Ba O O O As O Ba O As O O O Ba Ba O O O As O Ba O As O O O Ba Ba O O O As O Ba O As O O O Ba Ba O O O As O Ba O As O O O Ba Ba O O O As O Ba O As O O O Ba Ba O O O As O Ba O As O O O Ba Ba O O O As O Ba O As O O O Ba Ba O O O As O Ba O As O O O Ba Ba O O O As O Ba O As O O O Ba", "substrate_atoms": 105, "positions_from_the_learned_potential_A": [[-6.58, -3.8, 6.51], [-4.39, -2.53, 8.22], [-6.59, -1.26, 10.28], [-6.59, -3.8, 12.32], [-4.39, -2.54, 14.03], [-6.59, -1.27, 17.05], [-4.39, -0.0, 18.77], [-4.39, -2.54, 20.8], [-6.59, -1.27, 22.84], [-4.39, -0.0, 24.56], [-4.39, -2.54, 27.57], [-6.59, -1.27, 29.29], [-6.59, -3.79, 31.34], [-4.4, -2.57, 33.46], [-6.59, -1.25, 35.08], [-8.78, 0.0, 6.51], [-6.58, 1.27, 8.22], [-8.78, 2.54, 10.28], [-8.79, 0.0, 12.32], [-6.59, 1.27, 14.03], [-8.79, 2.54, 17.05], [-6.59, 3.8, 18.77], [-6.59, 1.27, 20.8], [-8.79, 2.54, 22.84], [-6.59, 3.8, 24.56], [-6.59, 1.27, 27.57], [-8.79, 2.54, 29.29], [-8.8, -0.01, 31.35], [-6.55, 1.28, 33.34], [-8.83, 2.52, 34.92], [-4.39, 0.0, 6.51], [-2.19, 1.27, 8.22], [-4.39, 2.54, 10.28], [-4.39, 0.0, 12.32], [-2.2, 1.27, 14.03], [-4.39, 2.54, 17.05], [-2.2, 3.8, 18.77], [-2.2, 1.27, 20.8], [-4.39, 2.54, 22.84], [-2.2, 3.8, 24.56], [-2.2, 1.27, 27.57], [-4.39, 2.54, 29.29], [-4.37, -0.01, 31.36], [-2.23, 1.26, 33.41], [-4.42, 2.53, 35.14], [-6.58, 3.81, 6.51], [-4.39, 5.08, 8.22], [-6.59, 6.34, 10.28], [-6.59, 3.8, 12.32], [-4.39, 5.07, 14.03], [-6.59, 6.34, 17.05], [-4.39, 7.61, 18.77], [-4.39, 5.07, 20.8], [-6.59, 6.34, 22.84], [-4.39, 7.61, 24.56], [-4.39, 5.07, 27.57], [-6.59, 6.34, 29.29], [-6.6, 3.8, 31.35], [-4.41, 5.06, 33.41], [-6.59, 6.32, 35.17], [-10.98, 3.81, 6.51], [-8.78, 5.08, 8.22], [-8.78, -5.07, 10.28], [-8.79, -7.61, 12.32], [-8.79, 5.07, 14.03], [-8.79, -5.07, 17.05], [-6.59, -3.8, 18.77], [-8.79, 5.07, 20.8], [-8.79, -5.07, 22.84], [-6.59, -3.8, 24.56], [-8.79, 5.07, 27.57], [-8.79, -5.07, 29.29], [-8.79, -7.59, 31.35], [-8.8, 5.12, 33.39], [-8.78, -5.09, 35.15], [-2.19, 3.81, 6.51], [-8.78, -2.53, 8.22], [-2.19, 6.34, 10.28], [-2.2, 3.8, 12.32], [-8.79, -2.54, 14.03], [-2.2, 6.34, 17.05], [-8.79, -0.0, 18.77], [-8.79, -2.54, 20.8], [-2.2, 6.34, 22.84], [-8.79, -0.0, 24.56], [-8.79, -2.54, 27.57], [-2.2, 6.34, 29.29], [-2.2, 3.8, 31.35], [-8.76, -2.59, 33.4], [-2.18, 6.35, 35.05], [-4.39, 7.61, 6.51], [-2.19, 8.88, 8.22], [-2.19, -1.26, 10.28], [-4.39, 7.61, 12.32], [-2.2, 8.88, 14.03], [-2.2, -1.27, 17.05], [-0.0, -0.0, 18.77], [-2.2, 8.88, 20.8], [-2.2, -1.27, 22.84], [-0.0, -0.0, 24.56], [-2.2, 8.88, 27.57], [-2.2, -1.27, 29.29], [-4.42, 7.58, 31.34], [-2.26, 8.84, 33.31], [-2.2, -1.29, 35.12], [-1.66, 3.93, 57.49], [-6.53, 3.06, 57.06], [-4.38, 4.78, 57.06], [-3.96, 2.05, 57.07], [-4.95, 3.29, 56.47], [-1.65, 3.92, 55.06], [-3.86, 6.47, 55.0], [-4.94, 3.29, 54.78], [-1.66, 3.93, 53.36], [-5.56, 6.08, 52.82], [-3.34, 8.14, 52.82], [-2.66, 5.18, 52.82], [-4.95, 3.29, 52.25], [-3.85, 6.47, 50.61], [-3.25, 3.69, 50.04], [-5.47, 1.62, 50.04], [-6.15, 4.58, 50.04], [-1.66, 3.93, 49.47], [-3.85, 6.46, 48.05], [-4.95, 3.3, 47.91], [-7.15, 5.83, 47.77], [-3.85, 6.47, 46.35], [-2.27, 6.71, 45.78], [-4.44, 4.97, 45.78], [-4.86, 7.72, 45.78], [-1.66, 3.93, 45.21], [-4.95, 3.3, 43.57], [-5.44, 6.19, 43.03], [-3.32, 7.99, 43.02], [-2.82, 5.26, 43.04], [-3.86, 6.47, 42.47], [-4.94, 3.32, 41.06], [-1.67, 3.98, 40.82], [-3.86, 6.45, 40.78], [-4.94, 3.31, 39.36], [-3.37, 3.56, 38.77], [-5.51, 1.82, 38.79], [-5.95, 4.54, 38.78], [-3.89, 6.51, 38.31], [-2.76, 9.63, 57.49], [-5.43, -2.65, 57.06], [-3.28, -0.93, 57.06], [-5.06, 7.76, 57.07], [-3.85, -2.41, 56.47], [-2.75, 9.63, 55.06], [-2.76, 0.76, 55.0], [-3.84, -2.42, 54.78], [-2.76, 9.64, 53.36], [-4.46, 0.37, 52.82], [-2.24, 2.43, 52.82], [-1.57, -0.52, 52.82], [-3.85, -2.41, 52.25], [-2.76, 0.76, 50.61], [-4.34, 9.39, 50.04], [-6.56, 7.33, 50.04], [-5.05, -1.13, 50.04], [-2.76, 9.64, 49.47], [-2.75, 0.76, 48.05], [-3.86, -2.41, 47.91], [-6.05, 0.13, 47.77], [-2.76, 0.76, 46.35], [-1.17, 1.0, 45.78], [-3.34, -0.74, 45.78], [-3.76, 2.01, 45.78], [-2.75, 9.64, 45.21], [-3.85, -2.41, 43.57], [-4.33, 0.48, 43.03], [-2.21, 2.28, 43.01], [-1.71, -0.45, 43.03], [-2.75, 0.76, 42.46], [-3.92, -2.39, 41.06], [-2.73, 9.67, 40.82], [-2.76, 0.74, 40.78], [-3.86, -2.4, 39.36], [-4.47, 9.25, 38.83], [-6.61, 7.53, 38.77], [-4.84, -1.16, 38.75], [-2.74, 0.78, 38.3], [-7.15, 5.83, 57.49], [-1.03, 1.15, 57.06], [-7.67, -4.73, 57.06], [-9.45, 3.96, 57.07], [-8.25, -6.22, 56.47], [-7.15, 5.83, 55.06], [-7.16, -3.04, 55.0], [-8.24, -6.23, 54.78], [-7.15, 5.83, 53.36], [-8.86, -3.43, 52.82], [-6.63, -1.37, 52.82], [-5.96, -4.33, 52.82], [-8.25, -6.22, 52.25], [-7.15, -3.04, 50.61], [-8.74, 5.59, 50.04], [-2.17, 11.13, 50.04], [-0.65, 2.67, 50.04], [-7.15, 5.83, 49.47], [-7.15, -3.05, 48.05], [-8.25, -6.22, 47.91], [-1.66, 3.93, 47.77], [-7.15, -3.05, 46.35], [-5.56, -2.8, 45.78], [-7.73, -4.54, 45.78], [-8.16, -1.79, 45.78], [-7.15, 5.83, 45.21], [-8.25, -6.21, 43.57], [-8.73, -3.34, 43.03], [-6.62, -1.53, 43.02], [-6.11, -4.27, 43.03], [-7.15, -3.05, 42.46], [-8.22, -6.29, 41.06], [-7.16, 5.85, 40.82], [-7.15, -3.07, 40.78], [-8.24, -6.22, 39.36], [-8.88, 5.48, 38.77], [-2.22, 11.33, 38.74], [-9.26, -4.98, 38.83], [-7.17, -3.07, 38.3], [-6.05, 0.12, 57.49], [-2.13, 6.86, 57.06], [-8.77, 0.97, 57.06], [-8.35, -1.75, 57.07], [-9.34, -0.51, 56.47], [-6.05, 0.12, 55.06], [-8.25, 2.67, 55.0], [-9.33, -0.52, 54.78], [-6.05, 0.12, 53.36], [-9.95, 2.27, 52.82], [-7.73, 4.33, 52.82], [-7.06, 1.38, 52.82], [-9.34, -0.51, 52.25], [-8.25, 2.66, 50.61], [-7.64, -0.12, 50.04], [-1.07, 5.43, 50.04], [-1.75, 8.38, 50.04], [-6.05, 0.13, 49.47], [-8.25, 2.66, 48.05], [-9.35, -0.51, 47.91], [-2.75, 9.64, 47.77], [-8.25, 2.66, 46.35], [-6.66, 2.91, 45.78], [-8.83, 1.16, 45.78], [-9.25, 3.92, 45.78], [-6.05, 0.12, 45.21], [-9.34, -0.51, 43.57], [-9.82, 2.36, 43.05], [-7.7, 4.17, 43.04], [-7.19, 1.44, 43.04], [-8.24, 2.66, 42.5], [-9.37, -0.56, 41.06], [-6.02, 0.11, 40.82], [-8.25, 2.65, 40.81], [-9.34, -0.51, 39.36], [-7.77, -0.23, 38.81], [-1.09, 5.61, 38.75], [-10.35, 0.72, 38.8], [-8.21, 2.64, 38.36]], "relaxed_positions_A": [[-6.58, -3.8, 6.51], [-4.39, -2.53, 8.22], [-6.59, -1.26, 10.28], [-6.59, -3.8, 12.32], [-4.39, -2.54, 14.03], [-6.59, -1.27, 17.05], [-4.39, 0.0, 18.77], [-4.39, -2.54, 20.8], [-6.59, -1.27, 22.84], [-4.39, 0.0, 24.56], [-4.39, -2.54, 27.57], [-6.59, -1.27, 29.29], [-6.58, -3.79, 31.33], [-4.39, -2.55, 33.47], [-6.58, -1.23, 35.1], [-8.78, 0.0, 6.51], [-6.58, 1.27, 8.22], [-8.78, 2.54, 10.28], [-8.79, 0.0, 12.32], [-6.59, 1.27, 14.03], [-8.79, 2.54, 17.05], [-6.59, 3.8, 18.77], [-6.59, 1.27, 20.8], [-8.79, 2.54, 22.84], [-6.59, 3.8, 24.56], [-6.59, 1.27, 27.57], [-8.79, 2.54, 29.29], [-8.78, -0.01, 31.33], [-6.54, 1.29, 33.33], [-8.82, 2.52, 34.91], [-4.39, 0.0, 6.51], [-2.19, 1.27, 8.22], [-4.39, 2.54, 10.28], [-4.39, 0.0, 12.32], [-2.2, 1.27, 14.03], [-4.39, 2.54, 17.05], [-2.2, 3.8, 18.77], [-2.2, 1.27, 20.8], [-4.39, 2.54, 22.84], [-2.2, 3.8, 24.56], [-2.2, 1.27, 27.57], [-4.39, 2.54, 29.29], [-4.37, -0.01, 31.34], [-2.22, 1.27, 33.42], [-4.42, 2.55, 35.14], [-6.58, 3.81, 6.51], [-4.39, 5.08, 8.22], [-6.59, 6.34, 10.28], [-6.59, 3.8, 12.32], [-4.39, 5.07, 14.03], [-6.59, 6.34, 17.05], [-4.39, 7.61, 18.77], [-4.39, 5.07, 20.8], [-6.59, 6.34, 22.84], [-4.39, 7.61, 24.56], [-4.39, 5.07, 27.57], [-6.59, 6.34, 29.29], [-6.58, 3.81, 31.34], [-4.39, 5.09, 33.43], [-6.6, 6.34, 35.19], [-10.98, 3.81, 6.51], [-8.78, 5.08, 8.22], [-8.78, -5.07, 10.28], [-8.79, -7.61, 12.32], [-8.79, 5.07, 14.03], [-8.79, -5.07, 17.05], [-6.59, -3.8, 18.77], [-8.79, 5.07, 20.8], [-8.79, -5.07, 22.84], [-6.59, -3.8, 24.56], [-8.79, 5.07, 27.57], [-8.79, -5.07, 29.29], [-8.79, -7.59, 31.34], [-8.79, 5.13, 33.38], [-8.77, -5.08, 35.15], [-2.19, 3.81, 6.51], [-8.78, -2.53, 8.22], [-2.19, 6.34, 10.28], [-2.2, 3.8, 12.32], [-8.79, -2.54, 14.03], [-2.2, 6.34, 17.05], [-8.79, 0.0, 18.77], [-8.79, -2.54, 20.8], [-2.2, 6.34, 22.84], [-8.79, 0.0, 24.56], [-8.79, -2.54, 27.57], [-2.2, 6.34, 29.29], [-2.2, 3.8, 31.35], [-8.74, -2.57, 33.39], [-2.15, 6.35, 35.06], [-4.39, 7.61, 6.51], [-2.19, 8.88, 8.22], [-2.19, -1.26, 10.28], [-4.39, 7.61, 12.32], [-2.2, 8.88, 14.03], [-2.2, -1.27, 17.05], [0.0, 0.0, 18.77], [-2.2, 8.88, 20.8], [-2.2, -1.27, 22.84], [0.0, 0.0, 24.56], [-2.2, 8.88, 27.57], [-2.2, -1.27, 29.29], [-4.42, 7.59, 31.33], [-2.25, 8.85, 33.3], [-2.17, -1.3, 35.12], [-1.66, 3.93, 57.49], [-6.53, 3.06, 57.05], [-4.38, 4.78, 57.05], [-3.96, 2.06, 57.07], [-4.95, 3.3, 56.47], [-1.65, 3.93, 55.05], [-3.86, 6.47, 55.0], [-4.94, 3.29, 54.77], [-1.66, 3.93, 53.36], [-5.56, 6.08, 52.81], [-3.34, 8.14, 52.81], [-2.66, 5.19, 52.81], [-4.95, 3.3, 52.24], [-3.85, 6.47, 50.61], [-3.25, 3.69, 50.04], [-5.47, 1.62, 50.04], [-6.15, 4.58, 50.04], [-1.66, 3.93, 49.46], [-3.85, 6.47, 48.04], [-4.96, 3.3, 47.91], [-7.15, 5.83, 47.77], [-3.85, 6.47, 46.35], [-2.27, 6.71, 45.77], [-4.44, 4.97, 45.77], [-4.86, 7.72, 45.77], [-1.66, 3.93, 45.2], [-4.95, 3.3, 43.57], [-5.44, 6.19, 43.01], [-3.32, 7.99, 42.99], [-2.82, 5.26, 43.02], [-3.86, 6.47, 42.46], [-4.93, 3.32, 41.01], [-1.67, 3.98, 40.82], [-3.86, 6.45, 40.77], [-4.94, 3.31, 39.32], [-3.38, 3.57, 38.71], [-5.5, 1.81, 38.74], [-5.96, 4.53, 38.73], [-3.88, 6.5, 38.33], [-2.76, 9.64, 57.49], [-5.43, -2.65, 57.05], [-3.28, -0.93, 57.05], [-5.06, 7.76, 57.07], [-3.85, -2.41, 56.47], [-2.75, 9.63, 55.05], [-2.76, 0.77, 55.0], [-3.84, -2.42, 54.77], [-2.76, 9.64, 53.36], [-4.46, 0.37, 52.81], [-2.24, 2.43, 52.81], [-1.57, -0.52, 52.81], [-3.85, -2.41, 52.24], [-2.76, 0.76, 50.61], [-4.35, 9.39, 50.04], [-6.56, 7.33, 50.04], [-5.05, -1.13, 50.04], [-2.76, 9.64, 49.46], [-2.75, 0.76, 48.04], [-3.86, -2.41, 47.91], [-6.05, 0.13, 47.77], [-2.76, 0.76, 46.35], [-1.17, 1.01, 45.77], [-3.34, -0.74, 45.77], [-3.76, 2.01, 45.77], [-2.76, 9.64, 45.2], [-3.85, -2.41, 43.57], [-4.33, 0.47, 43.01], [-2.21, 2.28, 42.99], [-1.71, -0.46, 43.0], [-2.75, 0.76, 42.46], [-3.92, -2.4, 41.0], [-2.73, 9.66, 40.82], [-2.77, 0.74, 40.76], [-3.87, -2.4, 39.31], [-4.48, 9.26, 38.76], [-6.61, 7.52, 38.72], [-4.85, -1.17, 38.7], [-2.75, 0.78, 38.32], [-7.15, 5.83, 57.49], [-1.04, 1.15, 57.05], [-7.67, -4.73, 57.05], [-9.45, 3.96, 57.07], [-8.25, -6.22, 56.47], [-7.15, 5.83, 55.05], [-7.16, -3.04, 55.0], [-8.24, -6.22, 54.77], [-7.15, 5.83, 53.36], [-8.86, -3.43, 52.81], [-6.63, -1.37, 52.81], [-5.96, -4.33, 52.81], [-8.25, -6.22, 52.24], [-7.15, -3.04, 50.61], [-8.74, 5.59, 50.04], [-2.17, 11.14, 50.04], [-0.65, 2.68, 50.04], [-7.15, 5.83, 49.46], [-7.15, -3.05, 48.04], [-8.25, -6.21, 47.91], [-1.66, 3.93, 47.77], [-7.15, -3.04, 46.35], [-5.56, -2.8, 45.77], [-7.73, -4.54, 45.77], [-8.16, -1.79, 45.77], [-7.15, 5.83, 45.2], [-8.25, -6.21, 43.57], [-8.73, -3.34, 43.0], [-6.62, -1.53, 43.0], [-6.11, -4.27, 43.01], [-7.15, -3.05, 42.46], [-8.22, -6.28, 41.01], [-7.16, 5.85, 40.83], [-7.15, -3.06, 40.77], [-8.25, -6.23, 39.32], [-8.88, 5.48, 38.72], [-2.22, 11.32, 38.7], [-9.27, -4.99, 38.77], [-7.17, -3.08, 38.33], [-6.05, 0.12, 57.49], [-2.13, 6.86, 57.05], [-8.77, 0.98, 57.05], [-8.35, -1.75, 57.07], [-9.35, -0.51, 56.47], [-6.05, 0.12, 55.05], [-8.25, 2.67, 55.0], [-9.33, -0.52, 54.77], [-6.05, 0.13, 53.36], [-9.95, 2.27, 52.81], [-7.73, 4.34, 52.81], [-7.06, 1.38, 52.81], [-9.35, -0.51, 52.24], [-8.25, 2.66, 50.61], [-7.64, -0.12, 50.04], [-1.07, 5.43, 50.04], [-1.75, 8.38, 50.04], [-6.05, 0.13, 49.46], [-8.25, 2.66, 48.04], [-9.35, -0.51, 47.91], [-2.75, 9.64, 47.77], [-8.25, 2.66, 46.35], [-6.66, 2.91, 45.77], [-8.83, 1.16, 45.77], [-9.25, 3.92, 45.77], [-6.05, 0.13, 45.2], [-9.35, -0.51, 43.57], [-9.82, 2.37, 43.03], [-7.7, 4.17, 43.02], [-7.2, 1.44, 43.02], [-8.24, 2.66, 42.49], [-9.37, -0.56, 41.01], [-6.03, 0.11, 40.82], [-8.25, 2.65, 40.8], [-9.35, -0.52, 39.31], [-7.77, -0.23, 38.75], [-1.1, 5.61, 38.7], [-10.36, 0.71, 38.74], [-8.2, 2.65, 38.38]], "largest_force_eV_per_A": 0.045}, "notes_on_the_results": {"warnings": ["Spin–orbit coupling may close or invert Bi₂Te₃'s gap, so its edges may be out by a few tenths of an eV.", "The comparison with measurements had no search of the whole zone, and took every spin–orbit shift from r²SCAN, so it doesn't test how the edges of Bi₂Te₃ are found here."]}, "run_times": ["structure search with the learned potential PET-MAD and D3 (261 atoms): 533 s on 16 vCPUs (Intel Xeon).", "r²SCAN+rVV10 potentials and edges of a bulk crystal in our DFT code, 2 runs (5 to 13 atoms): 7 to 8 s each on 16 vCPUs (AMD EPYC).", "HSE06 band edges of a bulk crystal in our DFT code, 2 runs (5 to 13 atoms): 10 to 15 s each on 16 vCPUs (AMD EPYC).", "r²SCAN+rVV10 relaxation of a slab in our DFT code, 3 runs (105 to 261 atoms): 43 to 3,512 s each on 16 vCPUs (AMD EPYC).", "r²SCAN+rVV10 single point of a slab in our DFT code, 3 runs (105 to 261 atoms): 77 to 754 s each on 16 vCPUs (AMD EPYC).", "HSE06 band edges of Bi₂Te₃, at listed points and over the zone, in our DFT code (5 atoms): 14 s on 16 vCPUs (AMD EPYC).", "HSE06 band edges of Bi₂Te₃ over the zone, without and with spin–orbit coupling, each started from r²SCAN, in our DFT code (5 atoms): 174 s on 16 vCPUs (Intel Xeon).", "HSE06 band edges of Ba₃As₂O₈, at listed points and over the zone, in our DFT code (13 atoms): 21 s on 16 vCPUs (Intel Xeon)."]}